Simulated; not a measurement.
{"formula": "Y3HfRu4", "space_group": "R-3m", "property": "Bader charges", "method": {"name": "r²SCAN, with Bader's analysis of the density", "program": "our DFT code", "known_error": "In our tests on over 100 crystals, our DFT code's and VASP's mean charges of an element differed by 0.01 e in the median, and by about 0.3 e at most, in perchlorates, where our DFT code's match a calculation with all the electrons."}, "notes": ["Sites are numbered by element in the order of the structure's list, and are given only where an element's atoms differ by 0.05 e or more.", "A Bader charge is not an oxidation state: in a salt it's usually smaller, and in an alloy it also counts how the atoms share the space.", "Our own script averages the atoms' charges, and gives any maximum of the density on a bond between two like atoms of a non-metal or metalloid to those atoms.", "Electrons between the atoms, as in an electride, count as an atom's unless the density has a maximum there.", "The values leave out spin–orbit coupling."], "structure": {"cell": {"a": 4.725, "c": 23.246}, "sites": [["Y", "3a", 0, 0, 0], ["Y", "6c", 0, 0, 0.2491], ["Hf", "3b", 0, 0, 0.5], ["Ru", "6c", 0, 0, 0.1287], ["Ru", "6c", 0, 0, 0.3796]], "relaxed_in": "r²SCAN", "starting_structure": "a guess, made by putting other elements into a known structure and scaling its cell"}, "values": {"mean_charges_e": {"Y": 1.51, "Hf": 1.48, "Ru": -1.5}, "charges_of_unlike_sites_e": {"Ru1": -1.42, "Ru2": -1.58}, "mean_basin_volumes_Å3": {"Y": 13.9, "Hf": 14.1, "Ru": 23.5}}, "ground_state": {"method": "r²SCAN", "program": "our DFT code", "energy_above_hull_meV_per_atom": 40, "magnetic_order": "none"}, "run_times": {"this_property": ["Our DFT code, r²SCAN single point with Bader charges (8 atoms, 784 k-points): 25 s on 4 vCPUs (Intel Xeon)."]}}